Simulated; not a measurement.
{"material": "P2₁/c La₂SiO₅(10-1) on P4/nmm LaCuOSe(102)", "family": "junctions of semiconductors and insulators", "design": {"substrate": "LaCuOSe", "film": "La2SiO5", "fit": 1}, "method": "One abrupt interface between two stoichiometric slabs in vacuum, at 0 K, with the film strained to the substrate. Indices are on the axes of each space group's standard setting. Each crystal was relaxed beforehand in r²SCAN+rVV10 in VASP. The learned potential PET-MAD ranked its faces and endings, and with D3 chose the arrangement, and but for magnetic metals and some other magnets set the film's thinning and inner displacements and each slab's far face, which DFT holds as they are. r²SCAN+rVV10 in our DFT code (PAW, 480 eV, dipole correction) relaxed up to 6 Å on each side of the interface, and the same atoms of each slab alone, for up to three pairs of endings. The values are those of the pair with the highest work of separation less the cost of its two cuts, which is the potential's less what the bare slabs gain in DFT. Band edges are those of the unstrained bulk crystals in HSE06, plus any spin–orbit shift from r²SCAN in VASP, lined up by the atoms' potentials in each slab's middle, and followed to the interface along any field there.", "check_against_measurements": {"summary": "The valence offsets were compared with published measurements on 103 pairs, whatever face was measured, and the conduction offsets on 40, many of them derived from measured gaps. They were 0.91 and 0.93 eV off (root mean square). Half of the valence offsets were within 0.38 eV, but 19 missed by over 1 eV, and the worst by 3.9 eV. Sorted afterwards, those with a face that is said to be made neutral by a partly filled plane, or with a warning of a field, did no better than predicting no change, and those with a gap of over 6 eV were about 1.2 eV off. The work and the dipole are unchecked. About a fifth of the library was added after this comparison: most of its magnets, ordered alloys and semimetals, every crystal of over 24 atoms, and those with Pr, Nd or a noble gas.", "properties": {"valence offset": {"bar": "missed, with a mean error in a change of 0.92 eV, against a bar of 0.35 and 1.76 for predicting no change", "least_change_taken_as_resolved": "0.95 eV"}, "conduction offset": {"bar": "missed, with a mean error in a change of 0.70 eV, against a bar of 0.35 and 1.42 for predicting no change", "least_change_taken_as_resolved": "0.95 eV"}}}, "warnings": ["Only those faces of La₂SiO₅ that have small cells were tried, so it may have one of lower energy.", "Nothing tests how far the two crystals would react in time, or whether this interface could be grown. Other faces, endings or oxygen contents can give very different values."], "caution": "Some of these results are doubtful; see the notes after them.", "substrate": {"formula": "LaCuOSe", "space_group": "P4/nmm", "lattice_lengths_A": [4.043, 4.043, 8.748], "face": "(102)", "cells_in_the_ending": 1, "outer_planes_before_relaxing": "CuO, LaSe at 0.6 Å, LaSe at 0.9 Å, CuO at 1.5 Å", "on_the_relaxed_bare_face": "each element's outermost atom lies at a depth of 0.0 Å for O, 0.4 Å for Se, 0.6 Å for Cu and 0.7 Å for La", "hse06_gap_eV": 2.62, "r2scan_rvv10_gap_without_spin_orbit_coupling_eV": 1.82, "spin_orbit_coupling_included": true, "bare_ionisation_energy_eV": 4.48, "bare_electron_affinity_eV": 1.86}, "film": {"formula": "La2SiO5", "space_group": "P2_1/c", "lattice_lengths_A": [9.279, 7.502, 7.012], "face": "(10-1)", "cells_in_the_ending": 1, "outer_planes_before_relaxing": "O₂, O₃ at 0.4 Å, La₂Si at 1.0 Å, La₂Si at 1.3 Å", "on_the_relaxed_bare_face": "each element's outermost atom lies at a depth of 0.0 Å for O, 0.8 Å for La and 1.1 Å for Si", "note": "The lattice lengths are the unstrained crystal's, and the bare levels the strained film's.", "hse06_gap_eV": 6.24, "r2scan_rvv10_gap_without_spin_orbit_coupling_eV": 5.07, "spin_orbit_coupling_included": true, "bare_ionisation_energy_eV": 6.92, "bare_electron_affinity_eV": 0.68}, "fit": "2 cells of La₂SiO₅(10-1) on 3 of LaCuOSe(102), with [1-11] along [010], in 144.5 Å² and 360 atoms; the film is strained by +4.2% and −4.5% in the plane and +0.2% along its normal", "values": {"valence_offset_eV": -2.66, "conduction_offset_eV": 0.96, "work_of_separation_J_per_m2": 1.03, "shortest_distance_across_A": 2.38, "interface_dipole_eV": -0.22, "alignment": "straddling (type I), with the lower conduction edge in LaCuOSe and the higher valence edge in LaCuOSe"}, "standard_errors": {}, "definitions": {"valence_offset_eV": "The film's valence edge less the substrate's.", "conduction_offset_eV": "The film's conduction edge less the substrate's.", "work_of_separation_J_per_m2": "The energy to part the interface into two relaxed slabs, with the film still strained.", "shortest_distance_across_A": "The shortest distance between an atom of the substrate and one of the film.", "interface_dipole_eV": "How far joining raises the film's levels against the substrate's, from where a common vacuum level puts them."}, "search": ["the learned potential PET-MAD, with D3's dispersion, relaxed 32 placings, and has a work of separation of 1.09 J/m² for this one", "LaCuOSe ends, before relaxing and in one cell of its face, in CuO, LaSe at 0.6 Å, LaSe at 0.9 Å, CuO at 1.5 Å", "La₂SiO₅ ends, before relaxing and in one cell of its face, in O₂, O₃ at 0.4 Å, La₂Si at 1.0 Å, La₂Si at 1.3 Å"], "other_endings": [], "bonding": "shortest distance across 2.38 Å (La–O, the film's atom first); contacts within 1.17 times their covalent radii and 0.7 Å of both atoms' shortest: La–O 2.1 per nm² at 2.38–2.44 Å, O–La 4.2 per nm² at 2.42–2.67 Å, La–Cu 2.1 per nm² at 3.17–3.62 Å, La–Se 2.1 per nm² at 3.59–3.78 Å", "structure": {"cell_A": [[-12.128, 0.0, 0.0], [-4.043, -11.912, 0.0], [0.0, 0.0, 53.76]], "symbols": "Cu O Se La La Se Cu O Cu O Se La La Se Cu O Cu O Se La La Se Cu O Cu O Se La La Se Cu O Cu O Se La La Se Cu O Cu O Se La La Se Cu O Cu O Se La La Se Cu O Cu O Se La La Se Cu O Cu O Se La La Se Cu O Cu O Se La La Se Cu O Cu O Se La La Se Cu O Cu O Se La La Se Cu O Cu O Se La La Se Cu O Cu O Se La La Se Cu O Cu O Se La La Se Cu O Cu O Se La La Se Cu O Cu O Se La La Se Cu O Cu O Se La La Se Cu O Cu O Se La La Se Cu O Cu O Se La La Se Cu O Cu O Se La La Se Cu O O O O O O La La Si Si La La O O O O O O O O O O La La Si Si La La O O O O O O O O O O La La Si Si La La O O O O O O O O O O La La Si Si La La O O O O O O O O O O La La Si Si La La O O O O O O O O O O La La Si Si La La O O O O O O O O O O La La Si Si La La O O O O O O O O O O La La Si Si La La O O O O O O O O O O La La Si Si La La O O O O O O O O O O La La Si Si La La O O O O O O O O O O La La Si Si La La O O O O O O O O O O La La Si Si La La O O O O O", "substrate_atoms": 168, "positions_from_the_learned_potential_A": [[-12.13, -4.4, 7.97], [-12.13, -10.51, 7.45], [-12.13, -2.02, 7.81], [-12.13, -8.29, 8.12], [-10.11, -11.42, 8.2], [-10.11, -5.68, 8.2], [-10.1, -3.04, 8.89], [-10.11, -9.17, 8.89], [-12.12, -1.85, 10.27], [-12.13, -7.81, 10.37], [-12.13, -11.3, 10.83], [-12.13, -5.5, 11.0], [-10.11, -8.7, 11.24], [-10.1, -2.91, 11.36], [-10.1, -0.47, 11.81], [-10.11, -6.42, 11.83], [-12.13, -10.98, 13.3], [-12.13, -5.02, 13.3], [-12.13, -8.52, 13.79], [-12.13, -2.74, 13.95], [-10.11, -5.93, 14.14], [-10.11, -0.14, 14.3], [-10.11, -9.6, 14.79], [-10.11, -3.65, 14.79], [-12.13, -8.23, 16.27], [-12.13, -2.28, 16.27], [-12.13, -5.78, 16.76], [-12.13, -11.91, 16.92], [-10.11, -3.18, 17.11], [-10.11, -9.31, 17.27], [-10.11, -6.86, 17.76], [-10.11, -0.9, 17.76], [-12.13, -5.49, 19.24], [-12.13, -11.44, 19.24], [-12.13, -3.04, 19.73], [-12.13, -9.16, 19.89], [-10.11, -0.44, 20.08], [-10.11, -6.57, 20.24], [-10.11, -4.12, 20.73], [-10.11, -10.07, 20.73], [-12.12, -2.78, 22.23], [-12.13, -8.67, 22.19], [-12.11, -0.31, 22.57], [-12.14, -6.41, 22.91], [-10.11, -9.58, 23.02], [-10.12, -3.83, 23.26], [-10.1, -1.37, 23.78], [-10.1, -7.31, 23.69], [-8.03, -0.26, 25.2], [-12.12, -6.01, 25.31], [-12.2, -9.55, 25.62], [-12.14, -3.78, 26.11], [-10.08, -6.86, 26.01], [-10.23, -1.21, 26.29], [-10.08, -10.65, 26.03], [-10.01, -4.58, 26.77], [-8.08, -4.4, 7.97], [-8.09, -10.51, 7.45], [-8.09, -2.02, 7.81], [-8.09, -8.29, 8.12], [-6.07, -11.42, 8.2], [-6.06, -5.68, 8.2], [-6.06, -3.04, 8.89], [-6.06, -9.17, 8.89], [-8.08, -1.85, 10.27], [-8.09, -7.81, 10.37], [-8.08, -11.3, 10.83], [-8.09, -5.5, 11.0], [-6.07, -8.7, 11.24], [-6.06, -2.91, 11.36], [-6.06, -0.47, 11.81], [-6.06, -6.42, 11.83], [-8.09, -10.98, 13.3], [-8.09, -5.02, 13.3], [-8.09, -8.52, 13.79], [-8.09, -2.74, 13.95], [-6.06, -5.93, 14.14], [-6.06, -0.14, 14.3], [-6.06, -9.6, 14.79], [-6.06, -3.65, 14.79], [-8.09, -8.23, 16.27], [-8.09, -2.28, 16.27], [-8.09, -5.78, 16.76], [-8.09, -11.91, 16.92], [-6.06, -3.18, 17.11], [-6.06, -9.31, 17.27], [-6.06, -6.86, 17.76], [-6.06, -0.9, 17.76], [-8.09, -5.49, 19.24], [-8.09, -11.44, 19.24], [-8.09, -3.04, 19.73], [-8.09, -9.16, 19.89], [-6.06, -0.44, 20.08], [-6.06, -6.57, 20.24], [-6.06, -4.12, 20.73], [-6.06, -10.07, 20.73], [-8.08, -2.8, 22.22], [-8.09, -8.67, 22.19], [-8.08, -0.34, 22.72], [-8.09, -6.38, 22.84], [-6.07, -9.56, 23.01], [-6.04, -3.81, 23.27], [-6.07, -1.37, 23.8], [-6.06, -7.29, 23.66], [-4.08, -0.37, 25.1], [-8.09, -5.88, 25.21], [-8.06, -9.42, 25.84], [-8.08, -3.55, 25.86], [-6.06, -6.75, 25.96], [-6.0, -1.08, 26.4], [-6.17, -10.84, 25.91], [-6.05, -4.44, 26.76], [-4.04, -4.4, 7.97], [-4.04, -10.51, 7.45], [-4.04, -2.02, 7.81], [-4.04, -8.29, 8.12], [-14.15, -11.42, 8.2], [-2.02, -5.68, 8.2], [-2.02, -3.04, 8.89], [-14.15, -9.17, 8.89], [-4.04, -1.85, 10.27], [-4.04, -7.81, 10.37], [-4.04, -11.3, 10.83], [-4.04, -5.5, 11.0], [-14.15, -8.7, 11.24], [-2.02, -2.91, 11.36], [-2.02, -0.47, 11.81], [-14.15, -6.42, 11.83], [-4.04, -10.98, 13.3], [-4.04, -5.02, 13.3], [-4.04, -8.52, 13.79], [-4.04, -2.74, 13.95], [-2.02, -5.93, 14.14], [-2.02, -0.14, 14.3], [-14.15, -9.6, 14.79], [-2.02, -3.65, 14.79], [-4.04, -8.23, 16.27], [-4.04, -2.28, 16.27], [-4.04, -5.78, 16.76], [-4.04, -11.91, 16.92], [-2.02, -3.18, 17.11], [-14.15, -9.31, 17.27], [-14.15, -6.86, 17.76], [-2.02, -0.9, 17.76], [-4.04, -5.49, 19.24], [-4.04, -11.44, 19.24], [-4.04, -3.04, 19.73], [-4.04, -9.16, 19.89], [-2.02, -0.44, 20.08], [-14.15, -6.57, 20.24], [-2.02, -4.12, 20.73], [-14.15, -10.07, 20.73], [-4.01, -2.77, 22.23], [-4.05, -8.67, 22.19], [-4.06, -0.3, 22.67], [-4.03, -6.38, 22.85], [-14.15, -9.59, 23.0], [-2.0, -3.88, 23.25], [-2.0, -1.42, 23.59], [-14.17, -7.33, 23.72], [-12.13, -0.24, 24.97], [-4.01, -5.93, 25.23], [-4.11, -9.6, 25.79], [-3.91, -3.69, 25.99], [-14.21, -7.0, 26.05], [-1.94, -1.27, 26.05], [-14.18, -10.83, 25.87], [-2.01, -4.84, 26.92], [-6.51, -0.12, 46.31], [-15.21, -11.56, 46.0], [-8.54, -8.05, 45.84], [-14.26, -8.87, 45.69], [-10.68, -5.02, 45.62], [-12.83, -11.04, 45.48], [-8.87, -10.42, 45.42], [-14.4, -7.31, 45.23], [-11.58, -0.99, 45.17], [-10.67, -7.24, 44.9], [-4.63, -9.85, 44.95], [-11.06, -9.62, 44.69], [-10.22, -1.65, 44.61], [-13.05, -6.81, 44.39], [-7.66, -1.22, 44.3], [-0.45, -0.32, 44.01], [-13.24, -10.84, 43.2], [-6.08, -9.88, 42.88], [-8.78, -10.22, 42.87], [-3.52, -9.66, 42.7], [-10.84, -7.44, 42.57], [-9.07, -1.48, 42.38], [-11.14, -9.81, 42.26], [-14.3, -10.27, 42.07], [-7.45, -9.72, 42.02], [-12.98, -6.7, 41.83], [-5.04, -11.88, 41.72], [-7.16, -0.15, 41.44], [-11.58, -2.27, 41.43], [-13.42, -9.18, 41.22], [-14.65, -11.62, 41.21], [-11.34, -4.98, 40.9], [-8.93, -2.03, 40.0], [-9.67, -7.29, 39.69], [-10.89, -9.73, 39.67], [-4.62, -10.68, 39.48], [-13.12, -6.83, 39.45], [-11.15, -1.06, 39.14], [-7.28, -0.29, 39.06], [-4.71, -9.19, 38.89], [-10.01, -8.64, 38.82], [-13.18, -9.12, 38.65], [-11.18, -5.57, 38.55], [-13.45, -11.49, 38.29], [-8.66, -9.25, 38.2], [-3.38, -8.72, 38.04], [-10.09, -3.08, 37.97], [-11.09, -8.06, 37.7], [-11.63, -0.74, 36.81], [-12.62, -5.72, 36.54], [-7.21, -0.09, 36.47], [-5.97, -11.46, 36.31], [-13.31, -9.23, 36.23], [-11.54, -3.24, 35.96], [-13.59, -11.6, 35.87], [-0.58, -0.17, 35.7], [-9.92, -11.53, 35.63], [-3.31, -8.52, 35.45], [-11.56, -7.74, 35.37], [-9.6, -1.98, 35.06], [-10.01, -10.04, 35.02], [-3.75, -10.98, 34.84], [-9.01, -7.47, 34.83], [-13.79, -6.78, 34.52], [-7.33, -9.79, 33.62], [-12.16, -9.09, 33.26], [-13.4, -11.53, 33.16], [-11.26, -6.51, 33.05], [-3.35, -8.63, 33.08], [-9.58, -8.88, 32.8], [-9.75, -2.09, 32.66], [-11.22, -5.0, 32.47], [-12.52, -10.41, 32.35], [-15.66, -10.85, 32.16], [-13.62, -7.29, 32.17], [-11.91, -1.32, 31.87], [-11.17, -11.02, 31.74], [-5.9, -10.5, 31.62], [-8.62, -10.93, 31.73], [-13.56, -9.8, 31.21], [-10.19, -8.32, 30.62], [-4.81, -8.05, 30.43], [-9.83, -2.0, 30.04], [-12.61, -7.11, 29.87], [-15.75, -11.04, 29.69], [-9.95, -10.94, 29.58], [-12.16, -1.45, 29.5], [-11.23, -7.83, 29.45], [-8.4, -1.56, 29.34], [-5.8, -10.15, 29.01], [-13.8, -9.97, 28.82], [-8.0, -9.74, 29.21], [-8.36, -0.01, 28.92], [-10.25, -6.83, 28.56], [-11.54, -9.23, 28.7], [-3.07, -7.84, 28.38], [-2.47, -6.08, 46.31], [-7.13, -5.6, 46.0], [-12.58, -2.1, 45.84], [-6.18, -2.91, 45.69], [-6.64, -10.98, 45.62], [-4.75, -5.09, 45.48], [-12.91, -4.46, 45.42], [-6.32, -1.36, 45.23], [-7.53, -6.95, 45.17], [-2.58, -1.28, 44.9], [-8.67, -3.89, 44.95], [-2.98, -3.67, 44.69], [-6.17, -7.61, 44.61], [-4.97, -0.86, 44.39], [-3.61, -7.18, 44.3], [-8.53, -6.27, 44.01], [-5.16, -4.89, 43.2], [-10.12, -3.92, 42.88], [-12.82, -4.26, 42.87], [-7.56, -3.7, 42.7], [-2.76, -1.48, 42.57], [-5.03, -7.44, 42.38], [-3.05, -3.85, 42.26], [-6.22, -4.32, 42.07], [-11.49, -3.77, 42.02], [-4.9, -0.74, 41.83], [-9.08, -5.93, 41.72], [-3.11, -6.1, 41.44], [-7.54, -8.22, 41.43], [-5.34, -3.22, 41.22], [-6.56, -5.66, 41.21], [-7.3, -10.93, 40.9], [-4.88, -7.98, 40.0], [-1.59, -1.34, 39.69], [-2.81, -3.77, 39.67], [-8.66, -4.72, 39.48], [-5.03, -0.87, 39.45], [-7.11, -7.02, 39.14], [-3.24, -6.25, 39.06], [-8.75, -3.23, 38.89], [-1.93, -2.68, 38.82], [-5.09, -3.16, 38.65], [-7.14, -11.52, 38.55], [-5.37, -5.53, 38.29], [-12.71, -3.3, 38.2], [-7.42, -2.76, 38.04], [-6.05, -9.03, 37.97], [-3.0, -2.1, 37.7], [-7.59, -6.7, 36.81], [-8.58, -11.68, 36.54], [-3.17, -6.05, 36.47], [-10.01, -5.5, 36.31], [-5.22, -3.27, 36.23], [-7.5, -9.19, 35.96], [-5.5, -5.64, 35.87], [-8.66, -6.12, 35.7], [-13.97, -5.57, 35.63], [-7.35, -2.56, 35.45], [-3.48, -1.79, 35.37], [-5.56, -7.93, 35.06], [-1.93, -4.08, 35.02], [-7.79, -5.03, 34.84], [-0.92, -1.51, 34.83], [-5.71, -0.83, 34.52], [-11.37, -3.83, 33.62], [-3.98, -3.18, 33.29], [-5.22, -5.63, 33.32], [-3.0, -0.6, 33.09], [-7.5, -2.71, 33.13], [-1.5, -2.85, 32.75], [-5.66, -8.08, 32.7], [-7.19, -11.02, 32.51], [-4.33, -4.55, 32.45], [-7.51, -4.96, 32.27], [-5.61, -1.44, 32.19], [-7.75, -7.34, 31.88], [-2.99, -5.22, 31.85], [-9.83, -4.55, 31.73], [-12.48, -4.74, 31.46], [-5.42, -3.97, 31.37], [-2.19, -2.59, 30.43], [-7.21, -1.85, 30.41], [-5.82, -7.67, 28.18], [-4.62, -1.28, 29.97], [-7.71, -5.16, 29.82], [-1.98, -4.82, 29.35], [-8.01, -7.48, 29.58], [-3.21, -1.77, 29.4], [-4.45, -7.25, 29.04], [-9.93, -4.36, 29.14], [-5.95, -3.67, 29.06], [-12.12, -3.6, 28.51], [-4.31, -5.65, 29.11], [-2.25, -0.53, 28.98], [-3.58, -2.96, 28.33], [-8.19, -2.76, 28.21]], "relaxed_positions_A": [[-12.13, -4.4, 7.97], [-12.13, -10.51, 7.45], [-12.13, -2.02, 7.81], [-12.13, -8.29, 8.12], [-10.11, -11.42, 8.2], [-10.11, -5.68, 8.2], [-10.1, -3.04, 8.89], [-10.11, -9.17, 8.89], [-12.12, -1.85, 10.27], [-12.13, -7.81, 10.37], [-12.13, -11.3, 10.83], [-12.13, -5.5, 11.0], [-10.11, -8.7, 11.24], [-10.1, -2.91, 11.36], [-10.1, -0.47, 11.81], [-10.11, -6.42, 11.83], [-12.13, -10.98, 13.3], [-12.13, -5.02, 13.3], [-12.13, -8.52, 13.79], [-12.13, -2.74, 13.95], [-10.11, -5.93, 14.14], [-10.11, -0.14, 14.3], [-10.11, -9.6, 14.79], [-10.11, -3.65, 14.79], [-12.13, -8.23, 16.27], [-12.13, -2.28, 16.27], [-12.13, -5.78, 16.76], [-12.13, -11.91, 16.92], [-10.11, -3.18, 17.11], [-10.11, -9.31, 17.27], [-10.11, -6.86, 17.76], [-10.11, -0.9, 17.76], [-12.13, -5.49, 19.24], [-12.13, -11.44, 19.24], [-12.13, -3.04, 19.73], [-12.13, -9.16, 19.89], [-10.11, -0.44, 20.08], [-10.11, -6.57, 20.24], [-10.11, -4.12, 20.73], [-10.11, -10.07, 20.73], [-12.15, -2.77, 22.22], [-12.13, -8.67, 22.2], [-12.12, -0.3, 22.58], [-12.14, -6.41, 22.92], [-10.11, -9.59, 23.03], [-10.12, -3.81, 23.26], [-10.13, -1.35, 23.8], [-10.11, -7.31, 23.71], [-8.07, -0.2, 25.19], [-12.13, -6.02, 25.34], [-12.24, -9.55, 25.66], [-12.14, -3.79, 26.15], [-10.09, -6.87, 26.03], [-10.23, -1.21, 26.32], [-10.13, -10.65, 26.05], [-10.0, -4.59, 26.81], [-8.08, -4.4, 7.97], [-8.09, -10.51, 7.45], [-8.09, -2.02, 7.81], [-8.09, -8.29, 8.12], [-6.07, -11.42, 8.2], [-6.06, -5.68, 8.2], [-6.06, -3.04, 8.89], [-6.06, -9.17, 8.89], [-8.08, -1.85, 10.27], [-8.09, -7.81, 10.37], [-8.08, -11.3, 10.83], [-8.09, -5.5, 11.0], [-6.07, -8.7, 11.24], [-6.06, -2.91, 11.36], [-6.06, -0.47, 11.81], [-6.06, -6.42, 11.83], [-8.09, -10.98, 13.3], [-8.09, -5.02, 13.3], [-8.09, -8.52, 13.79], [-8.09, -2.74, 13.95], [-6.06, -5.93, 14.14], [-6.06, -0.14, 14.3], [-6.06, -9.6, 14.79], [-6.06, -3.65, 14.79], [-8.09, -8.23, 16.27], [-8.09, -2.28, 16.27], [-8.09, -5.78, 16.76], [-8.09, -11.91, 16.92], [-6.06, -3.18, 17.11], [-6.06, -9.31, 17.27], [-6.06, -6.86, 17.76], [-6.06, -0.9, 17.76], [-8.09, -5.49, 19.24], [-8.09, -11.44, 19.24], [-8.09, -3.04, 19.73], [-8.09, -9.16, 19.89], [-6.06, -0.44, 20.08], [-6.06, -6.57, 20.24], [-6.06, -4.12, 20.73], [-6.06, -10.07, 20.73], [-8.09, -2.81, 22.21], [-8.09, -8.67, 22.2], [-8.1, -0.34, 22.72], [-8.1, -6.38, 22.87], [-6.07, -9.58, 23.02], [-6.04, -3.79, 23.26], [-6.08, -1.36, 23.82], [-6.06, -7.29, 23.67], [-4.13, -0.31, 25.1], [-8.09, -5.9, 25.25], [-8.1, -9.44, 25.79], [-8.07, -3.56, 25.89], [-6.06, -6.77, 25.98], [-6.03, -1.08, 26.38], [-6.2, -10.85, 25.93], [-6.04, -4.45, 26.79], [-4.04, -4.4, 7.97], [-4.04, -10.51, 7.45], [-4.04, -2.02, 7.81], [-4.04, -8.29, 8.12], [-14.15, -11.42, 8.2], [-2.02, -5.68, 8.2], [-2.02, -3.04, 8.89], [-14.15, -9.17, 8.89], [-4.04, -1.85, 10.27], [-4.04, -7.81, 10.37], [-4.04, -11.3, 10.83], [-4.04, -5.5, 11.0], [-14.15, -8.7, 11.24], [-2.02, -2.91, 11.36], [-2.02, -0.47, 11.81], [-14.15, -6.42, 11.83], [-4.04, -10.98, 13.3], [-4.04, -5.02, 13.3], [-4.04, -8.52, 13.79], [-4.04, -2.74, 13.95], [-2.02, -5.93, 14.14], [-2.02, -0.14, 14.3], [-14.15, -9.6, 14.79], [-2.02, -3.65, 14.79], [-4.04, -8.23, 16.27], [-4.04, -2.28, 16.27], [-4.04, -5.78, 16.76], [-4.04, -11.91, 16.92], [-2.02, -3.18, 17.11], [-14.15, -9.31, 17.27], [-14.15, -6.86, 17.76], [-2.02, -0.9, 17.76], [-4.04, -5.49, 19.24], [-4.04, -11.44, 19.24], [-4.04, -3.04, 19.73], [-4.04, -9.16, 19.89], [-2.02, -0.44, 20.08], [-14.15, -6.57, 20.24], [-2.02, -4.12, 20.73], [-14.15, -10.07, 20.73], [-3.99, -2.76, 22.23], [-4.05, -8.67, 22.2], [-4.06, -0.3, 22.66], [-4.03, -6.39, 22.85], [-14.16, -9.6, 23.01], [-2.01, -3.89, 23.25], [-2.01, -1.44, 23.59], [-14.17, -7.33, 23.72], [-12.15, -0.28, 24.99], [-4.01, -5.94, 25.25], [-4.15, -9.61, 25.8], [-3.91, -3.7, 26.02], [-14.22, -7.01, 26.06], [-1.99, -1.27, 26.03], [-14.25, -10.84, 25.89], [-2.01, -4.86, 26.96], [-6.49, -0.14, 46.37], [-15.19, -11.58, 46.06], [-8.52, -8.07, 45.9], [-14.24, -8.88, 45.75], [-10.66, -5.03, 45.68], [-12.82, -11.06, 45.54], [-8.85, -10.44, 45.48], [-14.38, -7.33, 45.29], [-11.56, -1.01, 45.23], [-10.65, -7.25, 44.96], [-4.61, -9.86, 45.01], [-11.04, -9.64, 44.75], [-10.2, -1.67, 44.68], [-13.03, -6.83, 44.45], [-7.64, -1.24, 44.36], [-0.43, -0.33, 44.07], [-13.22, -10.86, 43.26], [-6.06, -9.89, 42.94], [-8.76, -10.23, 42.93], [-3.5, -9.67, 42.76], [-10.82, -7.45, 42.63], [-9.05, -1.49, 42.44], [-11.12, -9.82, 42.32], [-14.28, -10.29, 42.13], [-7.43, -9.74, 42.08], [-12.96, -6.71, 41.89], [-5.02, -11.9, 41.78], [-7.14, -0.16, 41.5], [-11.57, -2.28, 41.49], [-13.4, -9.19, 41.28], [-14.63, -11.63, 41.27], [-11.32, -4.99, 40.96], [-8.91, -2.04, 40.06], [-9.65, -7.31, 39.75], [-10.87, -9.74, 39.73], [-4.6, -10.69, 39.54], [-13.1, -6.84, 39.51], [-11.13, -1.07, 39.2], [-7.26, -0.3, 39.12], [-4.69, -9.2, 38.95], [-9.99, -8.65, 38.88], [-13.16, -9.13, 38.71], [-11.16, -5.58, 38.61], [-13.43, -11.5, 38.35], [-8.64, -9.27, 38.26], [-3.36, -8.73, 38.1], [-10.07, -3.09, 38.03], [-11.07, -8.07, 37.76], [-11.61, -0.75, 36.87], [-12.6, -5.74, 36.6], [-7.19, -0.1, 36.53], [-5.95, -11.47, 36.37], [-13.29, -9.24, 36.29], [-11.52, -3.25, 36.02], [-13.57, -11.61, 35.93], [-0.56, -0.18, 35.76], [-9.9, -11.54, 35.69], [-3.29, -8.53, 35.51], [-11.54, -7.76, 35.43], [-9.58, -1.99, 35.12], [-9.99, -10.05, 35.08], [-3.73, -11.0, 34.9], [-8.99, -7.48, 34.89], [-13.77, -6.8, 34.58], [-7.31, -9.8, 33.68], [-12.13, -9.09, 33.34], [-13.37, -11.54, 33.23], [-11.25, -6.53, 33.09], [-3.33, -8.64, 33.14], [-9.55, -8.9, 32.85], [-9.73, -2.1, 32.72], [-11.2, -5.01, 32.52], [-12.48, -10.41, 32.43], [-15.61, -10.85, 32.23], [-13.58, -7.29, 32.24], [-11.89, -1.32, 31.93], [-11.12, -11.02, 31.82], [-5.86, -10.51, 31.69], [-8.58, -10.93, 31.78], [-13.52, -9.8, 31.29], [-10.18, -8.31, 30.68], [-4.81, -8.06, 30.47], [-9.79, -2.0, 30.12], [-12.61, -7.15, 29.89], [-15.7, -11.04, 29.74], [-9.93, -10.95, 29.65], [-12.12, -1.46, 29.58], [-11.2, -7.83, 29.49], [-8.37, -1.55, 29.39], [-5.76, -10.16, 29.09], [-13.75, -9.94, 28.9], [-7.98, -9.75, 29.25], [-8.36, -0.0, 28.97], [-10.22, -6.82, 28.61], [-11.47, -9.24, 28.71], [-3.07, -7.86, 28.4], [-2.45, -6.09, 46.37], [-7.11, -5.62, 46.06], [-12.56, -2.11, 45.9], [-6.16, -2.92, 45.75], [-6.62, -10.99, 45.68], [-4.73, -5.1, 45.54], [-12.89, -4.48, 45.48], [-6.3, -1.37, 45.29], [-7.51, -6.96, 45.23], [-2.56, -1.3, 44.96], [-8.65, -3.91, 45.01], [-2.96, -3.68, 44.75], [-6.15, -7.62, 44.68], [-4.95, -0.87, 44.45], [-3.59, -7.19, 44.36], [-8.51, -6.29, 44.07], [-5.14, -4.9, 43.26], [-10.1, -3.93, 42.94], [-12.8, -4.27, 42.93], [-7.54, -3.72, 42.76], [-2.74, -1.5, 42.63], [-5.01, -7.45, 42.44], [-3.03, -3.87, 42.32], [-6.2, -4.33, 42.13], [-11.47, -3.78, 42.08], [-4.88, -0.76, 41.89], [-9.06, -5.94, 41.78], [-3.09, -6.12, 41.5], [-7.52, -8.24, 41.49], [-5.32, -3.24, 41.28], [-6.54, -5.68, 41.27], [-7.28, -10.95, 40.96], [-4.86, -8.0, 40.06], [-1.57, -1.35, 39.75], [-2.79, -3.79, 39.73], [-8.64, -4.73, 39.54], [-5.01, -0.88, 39.51], [-7.09, -7.03, 39.2], [-3.22, -6.26, 39.12], [-8.73, -3.24, 38.95], [-1.91, -2.69, 38.88], [-5.07, -3.18, 38.71], [-7.12, -11.54, 38.61], [-5.35, -5.55, 38.35], [-12.69, -3.31, 38.26], [-7.4, -2.77, 38.1], [-6.03, -9.05, 38.03], [-2.98, -2.12, 37.76], [-7.57, -6.71, 36.87], [-8.56, -11.69, 36.6], [-3.15, -6.06, 36.53], [-9.99, -5.52, 36.37], [-5.2, -3.29, 36.29], [-7.48, -9.21, 36.02], [-5.48, -5.66, 35.93], [-8.64, -6.14, 35.76], [-13.95, -5.59, 35.69], [-7.33, -2.57, 35.51], [-3.46, -1.8, 35.43], [-5.54, -7.95, 35.12], [-1.91, -4.1, 35.08], [-7.77, -5.04, 34.9], [-0.91, -1.52, 34.89], [-5.69, -0.84, 34.58], [-11.35, -3.85, 33.68], [-3.95, -3.19, 33.34], [-5.21, -5.64, 33.37], [-2.98, -0.63, 33.14], [-7.48, -2.71, 33.18], [-1.48, -2.86, 32.8], [-5.64, -8.09, 32.76], [-7.16, -11.03, 32.57], [-4.31, -4.57, 32.51], [-7.48, -4.96, 32.32], [-5.57, -1.46, 32.24], [-7.73, -7.34, 31.94], [-2.96, -5.23, 31.9], [-9.81, -4.56, 31.77], [-12.46, -4.75, 31.51], [-5.4, -3.98, 31.42], [-2.17, -2.6, 30.47], [-7.15, -1.82, 30.43], [-5.82, -7.69, 28.22], [-4.58, -1.27, 30.0], [-7.7, -5.16, 29.87], [-1.97, -4.82, 29.4], [-8.0, -7.49, 29.65], [-3.17, -1.78, 29.43], [-4.45, -7.26, 29.08], [-9.91, -4.36, 29.18], [-5.93, -3.67, 29.11], [-12.11, -3.61, 28.56], [-4.3, -5.66, 29.15], [-2.2, -0.55, 28.98], [-3.56, -2.97, 28.36], [-8.17, -2.75, 28.26]], "largest_force_eV_per_A": 0.018}, "notes_on_the_results": {"warnings": ["The joined cell has rearranged, moving an atom of O in La₂SiO₅ by 2.0 Å, and another search could end elsewhere."]}, "run_times": ["structure search with the learned potential PET-MAD and D3 (360 atoms): 1,690 s on 16 vCPUs (AMD EPYC).", "r²SCAN+rVV10 potentials and edges of a bulk crystal in our DFT code, 2 runs (8 to 32 atoms): 5 to 19 s each on 16 vCPUs (AMD EPYC, Intel Xeon).", "HSE06 band edges of a bulk crystal in our DFT code (8 atoms): 14 s on 16 vCPUs (Intel Xeon).", "HSE06 band edges of a bulk crystal in our DFT code (32 atoms): 12 s on 60 vCPUs (AMD EPYC).", "r²SCAN+rVV10 relaxation of a slab in our DFT code (360 atoms): 3,156 s on 60 vCPUs (Intel Xeon).", "r²SCAN+rVV10 single point of a slab in our DFT code (360 atoms): 1,585 s on 60 vCPUs (Intel Xeon).", "r²SCAN+rVV10 relaxation of a slab in our DFT code, 2 runs (168 to 192 atoms): 467 to 703 s each on 16 vCPUs (Intel Xeon).", "r²SCAN+rVV10 single point of a slab in our DFT code, 2 runs (168 to 192 atoms): 154 to 214 s each on 16 vCPUs (Intel Xeon).", "r²SCAN+rVV10 relaxation of a slab in our DFT code, with no result as it stopped with an error, 2 runs: 710 to 741 s each on 16 vCPUs (Intel Xeon).", "r²SCAN+rVV10 single point of a slab in our DFT code, with no result as it stopped with an error, 2 runs: 820 to 1,325 s each on 16 vCPUs (Intel Xeon)."]}